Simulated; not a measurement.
{"formula": "AgSc(SeO3)2", "space_group": "Pnma", "property": "orbital make-up of the electronic states", "method": {"name": "r²SCAN, with Löwdin's projections of the states", "program": "our DFT code", "known_error": "In our tests on 61 crystals, our DFT code and VASP agreed within 0.05 eV on a centre and 1 point on a share nine times in ten, but another choice of orbitals often changes a share by 10 to 60% of itself, and typically moves a centre by 0.1 eV, or by 0.3 for an early metal's d and 0.7 for a metal's p."}, "notes": ["Our DFT code projects the states on free atoms' orbitals, made orthogonal by Löwdin's method, and our own script averages over energy, so counts and shares are approximate.", "A shell's centre is the mean energy of the middle 80% of its filled states, over all its element's atoms, and its marks are the means around their 10% and 90% points. Its count includes its share of the bonds, so a formally empty shell has one too.", "What a shell has below the lowest energy that is counted, as in the 2s bands of N, O and F, is left out, so its count can be short.", "Energies are from the valence-band top, and states are counted down to −12 eV. A shell may have gaps between its marks, so its centre is a mean and needn't be a level. Weight in a distant band can pull a mark far out, and the centre too.", "The shares of the highest filled and the lowest empty state are means over any states that are degenerate with them. Those within 0.3 eV can differ, since a flatter band nearby can outweigh that state.", "The rest of the states lies in shells that aren't named, such as most elements' outer s, or in no orbital, as between the atoms. At the lowest empty state it is so large that the named shells are a poor description. Most metals' empty p shells aren't projected on, so their neighbours' counts and shares take in part of that weight.", "The d shell of Sc is wide enough to take in part of the neighbours' states, so its weight in the filled states can be too high.", "These states are calculated without spin–orbit coupling, which would split Se 4p.", "The remaining notes are on the crystal's structure and ground state.", "r²SCAN puts Cu's and Ag's filled d levels too high, so such a compound's gap is typically 0.8 to 1.5 eV too narrow, and can close."], "values": {"filled_shells": {"Ag 4d": {"electrons_per_atom": 10.0, "centre_eV": -0.88, "lower_mark_eV": -2.3, "upper_mark_eV": -0.2}, "Sc 3d": {"electrons_per_atom": 1.2, "centre_eV": -3.51, "lower_mark_eV": -7.0, "upper_mark_eV": -1.1}, "Se 4p": {"electrons_per_atom": 2.1, "centre_eV": -5.02, "lower_mark_eV": -6.4, "upper_mark_eV": -1.3}, "O 2p": {"electrons_per_atom": 4.9, "centre_eV": -2.89, "lower_mark_eV": -6.2, "upper_mark_eV": -0.6}}, "shares_within_0.3_eV_of_the_valence_band_top_percent": {"Ag 4d": 51, "O 2p": 43, "Se 4p": 2, "Sc 3d": 1, "the rest": 4}, "shares_within_0.3_eV_of_the_conduction_band_bottom_percent": {"Se 4p": 28, "Sc 3d": 25, "O 2p": 14, "the rest": 33}, "shares_of_the_highest_filled_state_percent": {"Ag 4d": 54, "O 2p": 45, "the rest": 1}, "shares_of_the_lowest_empty_state_percent": {"Sc 3d": 22, "Se 4p": 20, "O 2p": 9, "the rest": 48}}, "structure": {"cell": {"a": 12.831, "b": 5.506, "c": 8.124}, "sites": [["Ag", "4c", 0.1179, 0.25, 0.0121], ["Sc", "4c", 0.4006, 0.25, 0.2021], ["Se", "4c", 0.2073, 0.25, 0.4946], ["Se", "4c", 0.4292, 0.25, 0.7821], ["O", "4c", 0.3348, 0.25, 0.4384], ["O", "4c", 0.4753, 0.25, 0.977], ["O", "8d", 0.0029, 0.5143, 0.1971], ["O", "8d", 0.2102, 0.0074, 0.6244]], "relaxed_in": "r²SCAN", "starting_structure": "a guess, made by putting other elements into another crystal's structure, and relaxing or resizing it with learned potentials"}, "ground_state": {"method": "r²SCAN", "program": "our DFT code", "energy_above_hull_meV_per_atom": 0, "magnetic_order": "none"}, "run_times": {"this_property": ["Our DFT code, r²SCAN single point with density of states (40 atoms, 45 k-points, 350-point k-mesh for the density of states): 53 s on 16 vCPUs (AMD EPYC)."]}}